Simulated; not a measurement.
{"formula": "CaRuF5", "space_group": "P2_1/c", "property": "magnetic ordering temperature, exchange couplings and magnons", "method": {"name": "r²SCAN fit to collinear orders' energies, with a classical Monte Carlo", "program": "The DFT code and UppASD 6.0.2", "known_error": "On insulators in our tests, it came within a quarter of the measured ordering temperature for 8 of 17, and was mostly too high."}, "notes": ["These values belong to the calculated collinear order, which may well not be the real one, and another order would have others.", "The couplings are from the energies of collinear orders, with the relaxed crystal held. 22 runs were made, in cells of up to 56 atoms. The k-meshes have 24 to 48 points.", "The magnons are from linear spin-wave theory without anisotropy.", "The Curie–Weiss temperature is much rougher than an ordering temperature, and can have the wrong sign where couplings compete.", "A coupling's neighbours are the number of such pairs that an atom of its first site has, on average.", "With the same couplings, quantum spins S would have mean-field and Curie–Weiss temperatures (S + 1)/S times as large as these classical ones.", "The remaining notes are on the crystal's structure and ground state.", "r²SCAN can choose the wrong magnetic order, or give one to a crystal that really has none."], "caution": "The crystal's structure or ground state is in some doubt; see the notes after the results.", "structure": {"cell": {"a": 5.458, "b": 10.388, "c": 7.608, "beta": 109.69}, "sites": [["Ca", "4e", 0.0371, 0.0204, 0.2573], ["Ru", "4e", 0.388, 0.2467, 0.6017], ["F", "4e", 0.0913, 0.1211, 0.5558], ["F", "4e", 0.1398, 0.1091, -0.0015], ["F", "4e", 0.3169, 0.6389, 0.3593], ["F", "4e", 0.3744, 0.1781, 0.3475], ["F", "4e", 0.3818, 0.6027, 0.7937]], "relaxed_in": "r²SCAN", "starting_structure": "a guess, made by putting other elements into another crystal's structure, and relaxing or resizing it with learned potentials"}, "values": {"neel_temperature_K": 3.3, "mean_field_temperature_K": 7.4, "curie_weiss_temperature_K": -6.6, "model_keeps_the_order": true, "magnon_bandwidth_meV": 4.0, "fastest_magnon_speed_km_per_s": 2.1, "slowest_magnon_speed_km_per_s": 0.54, "mean_spins_with_what_they_induce_μB": {"Ru": 1.0}, "chief_couplings": [{"pair": "Ru–Ru", "distance_Å": 3.8, "neighbours": 2, "spins": "opposed", "J_meV": -0.81}, {"pair": "Ru–Ru", "distance_Å": 5.46, "neighbours": 2, "spins": "parallel", "J_meV": 0.02}, {"pair": "Ru–Ru", "distance_Å": 5.5, "neighbours": 2, "spins": "opposed", "J_meV": -0.01}, {"pair": "Ru–Ru", "distance_Å": 5.61, "neighbours": 1, "spins": "opposed", "J_meV": 0.04}, {"pair": "Ru–Ru", "distance_Å": 5.63, "neighbours": 2, "spins": "parallel", "J_meV": 0.02}, {"pair": "Ru–Ru", "distance_Å": 5.73, "neighbours": 1, "spins": "opposed", "J_meV": -0.19}, {"pair": "Ru–Ru", "distance_Å": 6.5, "neighbours": 1, "spins": "opposed", "J_meV": 0.01}, {"pair": "Ru–Ru", "distance_Å": 6.6, "neighbours": 1, "spins": "opposed", "J_meV": -0.02}, {"pair": "Ru–Ru", "distance_Å": 7.51, "neighbours": 2, "spins": "parallel", "J_meV": 0.0}, {"pair": "Ru–Ru", "distance_Å": 7.61, "neighbours": 2, "spins": "parallel", "J_meV": 0.02}, {"pair": "Ru–Ru", "distance_Å": 7.63, "neighbours": 2, "spins": "parallel", "J_meV": 0.0}, {"pair": "Ru–Ru", "distance_Å": 7.72, "neighbours": 3, "spins": "33% opposed", "J_meV": 0.0}]}, "ground_state": {"method": "r²SCAN", "program": "dft", "energy_above_hull_meV_per_atom": 38, "magnetic_order": "antiferromagnetic", "kind_of_order_is_decided_in_this_method": false}, "notes_on_the_results": {"notes": ["They are fitted to E = −Σ J e·e over pairs of unit vectors, so a positive J favours parallel spins. There are 13 couplings, out to 7.7 Å, which take in those of longer bonds. The fit has no separate term for one bond within that reach, at 7.63 Å, so its coupling is either missing or taken in by others. The fit misses the energies by 0.00 meV per spin, where those energies span 1.8 meV per spin.", "All of one atom's couplings add up to: Ru +1.92 meV. In such a sum each counts as positive where it favours this order. In the model, parallel spins lie 1.8 meV per spin above this order, with the structure held.", "In the model this order is stable against every small turn, so no spiral, canting or other order lies lower.", "The remaining notes are on the crystal's structure and ground state.", "The magnetic order is undecided, since the lowest states are too close to rank with confidence.", "The gap depends on the order: in r²SCAN and on the same k-points, another state, with a net moment of 0.5 μB per formula unit, has a gap that is 0.13 eV narrower.", "Without a U, the gap in r²SCAN of a compound with moments on an open d shell can be several times too narrow.", "The ground state leaves out spin–orbit coupling, which is strong on Ru, and can change or remove the moments, and with them the order and any gap."]}, "run_times": {"this_property": ["r²SCAN single point, 22 runs (spin-polarised): from 17 s (28 atoms, 48 k-points) to 40 s (56 atoms, 24 k-points) on 16 vCPUs, summing to 11 min.", "UppASD, classical Heisenberg Monte Carlo temperature scan with the model's ground state and spin waves (4 spins and 42 couplings per cell, supercells of some thousands of spins): 25 s on 16 vCPUs (AMD EPYC).", "Together these used 3.1 vCPU-hours."]}}